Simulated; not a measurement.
{"formula": "Hg2SnF6", "space_group": "P-1", "property": "band gap", "method": {"name": "HSE06, without phonons or spin–orbit coupling, but for the values that name the coupling", "program": "dft", "known_error": "In our tests on 31 oxides and halides of Zn, Cd, Ga, In, Ge, Sn or Sb, HSE06's gap was nearly always narrower than the measured one, by 0.55 eV on average."}, "notes": ["The change that spin–orbit coupling makes to the gap is from HSE06 made self-consistent with it.", "Coordinates of k are in the reciprocal axes of the conventional cell."], "caution": "The crystal's structure or ground state is in some doubt; see the notes after the results.", "structure": {"cell": {"a": 5.176, "b": 5.853, "c": 4.986, "alpha": 79.82, "beta": 95.21, "gamma": 77.13}, "sites": [["Hg", "2i", 0.3824, 0.3493, 0.4277], ["Sn", "1a", 0, 0, 0], ["F", "2i", 0.0568, 0.3013, 0.796], ["F", "2i", 0.1924, 0.062, 0.3402], ["F", "2i", 0.3443, 0.8214, 0.9292]], "relaxed_in": "r²SCAN+rVV10", "starting_structure": "a guess, made by putting other elements into another crystal's structure, and relaxing or resizing it with learned potentials"}, "values": {"band_gap_eV": 3.39, "gap_type": "indirect", "valence_top_at": "zone-boundary point k = (0.5, 0, −0.5)", "conduction_bottom_at": "zone-boundary point k = (0, 0.5, 0)", "least_direct_gap_eV": 3.84, "least_direct_gap_at": "zone-boundary point k = (0, 0.5, 0)", "band_gap_with_spin_orbit_eV": 3.38, "least_direct_gap_with_spin_orbit_eV": 3.83}, "ground_state": {"method": "r²SCAN+rVV10", "program": "dft", "energy_above_hull_meV_per_atom": 0, "band_gap_eV": 2.65, "band_gap_with_spin_orbit_eV": 2.63, "magnetic_order": "none"}, "notes_on_the_results": {"notes": ["The remaining notes are on the crystal's structure and ground state.", "The crystal's relaxation moved far from the starting structure."]}, "run_times": {"this_property": ["HSE06 single point with band energies, 2 runs (9 atoms): 7 s (36 k-points, bands at 1 k-point) and 18 s (75 k-points, bands at 9 k-points) on 16 vCPUs (AMD EPYC).", "HSE06+SOC single point with band energies (9 atoms, 36 k-points, bands at 1 k-point): 50 s on 16 vCPUs (Intel Xeon).", "Together these used 20 vCPU-minutes."]}}